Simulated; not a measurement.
{"material": "I4₁md NbP(001) on Pm-3m SrTiO₃(110)", "family": "metals on semiconductors and insulators", "design": {"substrate": "SrTiO3", "film": "NbP", "fit": 1}, "method": "One abrupt interface between two stoichiometric slabs in vacuum, at 0 K, with the film strained to the substrate. The bulk runs that line the slabs up are on that build too, but HSE06's edges are from an earlier one, and keep the places that they have there against the middle of r²SCAN+rVV10's gap. Indices are on the axes of each space group's standard setting. Each crystal was relaxed beforehand in r²SCAN+rVV10 in VASP. The learned potential PET-MAD ranked its faces and endings, and with D3 chose the arrangement, and but for magnetic metals and some other magnets set the film's thinning and inner displacements and each slab's far face, which DFT holds as they are. On earlier builds of our DFT code (PAW, 480 eV, dipole correction), r²SCAN+rVV10 first relaxed up to 6 Å on each side of the interface, and the same atoms of each slab alone, for up to three pairs of endings. The reported pair is the one that then had the highest work of separation less the cost of its two cuts, which is the potential's less what the bare slabs gain in DFT. The (001) of NbP is cut with its metal outermost. Wherever its bare slab's outer plane isn't yet wholly of P, the method starts that slab again with its outer bilayer slid and turned over, so that each Nb lies over an atom of P in the next bilayer, and each P over one of Nb. The film is then joined to the substrate again. PET-MAD, with D3, tries 48 placings of the two relaxed slabs as rigid bodies, and r²SCAN+rVV10 relaxes the best. That cell ends 0.47 J/m² above the first, so the first is reported. In the reported joined cell, NbP's outer plane is still wholly of Nb. The other bare slab is the search's own, and may not be its lowest. Band edges are those of the unstrained bulk crystals in HSE06, plus any spin–orbit shift, lined up by the atoms' potentials in each slab's middle, and followed to the interface along any field there. The spin–orbit shifts of SrTiO₃ are from r²SCAN in VASP.", "check_against_measurements": {"summary": "The barriers were compared with published measurements on 249 pairs, whatever face was measured and with a pair's two barriers related by its measured gap, and were 0.45 eV off for electrons and 0.53 for holes (root mean square), with the largest misses on wide gaps. Their differences between two substrates under one metal beat predicting none, though for electrons only narrowly without the gaps of over 5 eV, but those between two metals on one substrate didn't: they were 0.44 eV off against 0.38, though 70% of those measured at 0.2 eV or more had the right sign. The works were compared with those of 62 pairs, mostly from liquid drops on ceramics or glass and then raised by 28% (the median by which the solid metals' calculated surface energies exceed their liquids' measured surface tensions), and were 0.76 J/m² too high on average, most of all on nitrides, SiC and diamond, and their differences were worse than predicting none (1.04 against 0.54 J/m²). The dipole is unchecked. Where two metals' barriers were calculated to differ by 0.65 eV or more, the measured difference was typically a third of that, so a ranking of metals is the calculation's, and may not hold in real contacts. The 25 electron barriers that were calculated at 0.6 eV or less, with 1.5 eV or more for holes, were 0.5 eV too low on average. About a fifth of the library was added after this comparison: most of its magnets, ordered alloys and semimetals, every crystal of over 24 atoms, and those with Pr, Nd or a noble gas. Eleven electron barriers with those metals, seven of them Cr's, were then 0.77 eV off, or 0.43 without Cr on BN, which was 2.2 eV too low. Three more were stopped unfinished.", "properties": {"electron barrier": {"bar": "missed, with an error in a change of substrate of 0.63 eV, against a bar of 0.40 and 1.31 for predicting no change", "least_change_taken_as_resolved": "0.65 eV"}, "hole barrier": {"bar": "missed, with an error in a change of substrate of 0.80 eV, against a bar of 0.40 and 1.71 for predicting no change", "least_change_taken_as_resolved": "0.8 eV"}}, "failed": {"a barrier's change between two metals on one substrate": "an error of 0.44 eV, against a bar of 0.40 and 0.38 for predicting no change", "work of separation": "an error in a change of 1.04 J/m², against a bar of 0.45 and 0.54 for predicting no change"}}, "known_limit": "Against measurements of liquid metals on crystals with a gap, this method's works of separation did worse than predicting no change. They are those of ideal, clean faces, and can be many times the measured ones, above all on diamond, SiC and nitrides.", "warnings": ["Nothing tests how far the two crystals would react in time, or whether this interface could be grown. Other faces, endings or oxygen contents can give very different values."], "caution": "Some of these results are doubtful; see the notes after them.", "substrate": {"formula": "SrTiO3", "space_group": "Pm-3m", "lattice_lengths_A": [3.902, 3.902, 3.902], "face": "(110)", "cells_in_the_ending": 1, "outer_planes_before_relaxing": "O, SrTiO at 1.4 Å, O₂ at 2.8 Å (the cut goes through a plane of O₂, and leaves it partly filled, with O)", "on_the_relaxed_bare_face": "each element's outermost atom lies at a depth of 0.0 Å for O, 1.0 Å for Ti and 1.0 Å for Sr", "hse06_gap_eV": 3.34, "r2scan_rvv10_gap_without_spin_orbit_coupling_eV": 2.26, "spin_orbit_coupling_included": true, "bare_ionisation_energy_eV": 7.13, "bare_electron_affinity_eV": 3.79}, "film": {"formula": "NbP", "space_group": "I4_1md", "lattice_lengths_A": [3.334, 3.334, 11.399], "face": "(001)", "cells_in_the_ending": 1, "outer_planes_before_relaxing": "Nb, P at 0.9 Å, Nb at 2.8 Å", "on_the_relaxed_bare_face": "each element's outermost atom lies at a depth of 0.0 Å for P and 0.9 Å for Nb", "note": "The lattice lengths are the unstrained crystal's, and the bare levels the strained film's.", "bare_work_function_eV": 4.55}, "fit": "6 cells of NbP(001) on 3 of SrTiO₃(110), with [010] along [1-11], in 64.6 Å² and 165 atoms; the film is strained by +1.4% and −4.5% in the plane and +1.5% along its normal", "values": {"electron_barrier_eV": 0.15, "hole_barrier_eV": 3.19, "work_of_separation_J_per_m2": 1.06, "shortest_distance_across_A": 1.94, "interface_dipole_eV": 0.61}, "standard_errors": {"electron_barrier_eV": 0.2, "hole_barrier_eV": 0.2, "interface_dipole_eV": 0.2}, "definitions": {"electron_barrier_eV": "The substrate's conduction edge less the Fermi level.", "hole_barrier_eV": "The Fermi level less the substrate's valence edge.", "work_of_separation_J_per_m2": "The energy to part the interface into two relaxed slabs, with the film still strained.", "shortest_distance_across_A": "The shortest distance between an atom of the substrate and one of the film.", "interface_dipole_eV": "How far joining raises the film's levels against the substrate's, from where a common vacuum level puts them.", "standard_errors": "Rough allowances for tied endings, a field in a slab, charge in r²SCAN's bands or a semimetal's gap on the k-mesh. They aren't statistical, and leave out the method's own error."}, "search": ["the learned potential PET-MAD, with D3's dispersion, relaxed 32 placings, and has a work of separation of 2.63 J/m² for this one, against its own bare slabs", "SrTiO₃ ends, before relaxing and in one cell of its face, in O, SrTiO at 1.4 Å, O₂ at 2.8 Å (the cut goes through a plane of O₂, and leaves it partly filled, with O)", "NbP ends, before relaxing and in one cell of its face, in Nb, P at 0.9 Å, Nb at 2.8 Å"], "other_endings": [], "bonding": "shortest distance across 1.94 Å (Nb–O, the film's atom first); contacts within 1.17 times their covalent radii and 0.7 Å of both atoms' shortest: Nb–O 10.8 per nm² at 1.94–2.34 Å", "structure": {"cell_A": [[3.902, 5.518, 0.0], [-7.804, 5.518, 0.0], [0.0, 0.0, 46.08]], "symbols": "O Sr Ti O O O Sr Ti O O O Sr Ti O O O Sr Ti O O O Sr Ti O O O Sr Ti O O O Sr Ti O O O Sr Ti O O O Sr Ti O O O Sr Ti O O O Sr Ti O O O Sr Ti O O O Sr Ti O O O Sr Ti O O O Sr Ti O O O Sr Ti O O O Sr Ti O O O Sr Ti O O O Sr Ti O O O Sr Ti O O O Sr Ti O O P Nb P Nb P Nb P Nb P Nb P Nb P Nb P Nb P Nb P Nb P Nb P Nb P Nb P Nb P Nb P Nb P Nb P Nb P Nb P Nb P Nb P Nb P Nb P Nb P Nb P Nb P Nb P Nb P Nb P Nb", "substrate_atoms": 105, "positions_from_the_learned_potential_A": [[-5.85, 4.44, 6.67], [-3.9, 5.59, 7.75], [-1.95, 8.55, 7.7], [-3.9, 8.12, 7.57], [-1.95, 6.72, 8.99], [-1.95, 9.48, 9.25], [-3.9, 8.31, 10.52], [-1.95, 5.58, 10.47], [-3.9, 5.5, 10.48], [-5.85, 4.14, 11.87], [-1.95, 6.9, 11.87], [-3.9, 5.52, 13.25], [-1.95, 8.28, 13.25], [-3.9, 8.28, 13.25], [-1.95, 6.9, 14.63], [-5.85, 4.14, 14.63], [-3.9, 8.28, 16.0], [-1.95, 5.52, 16.0], [-3.9, 5.52, 16.0], [-5.85, 4.14, 17.38], [-1.95, 6.9, 17.38], [-3.9, 5.52, 18.76], [-1.95, 8.28, 18.76], [-3.9, 8.28, 18.76], [-1.94, 6.95, 20.23], [-5.85, 4.2, 20.16], [-3.92, 8.29, 21.47], [-1.96, 5.49, 21.49], [-3.9, 5.6, 21.55], [-5.72, 4.08, 22.89], [-1.94, 6.88, 23.1], [-3.92, 5.66, 24.08], [-1.85, 8.34, 24.34], [-3.79, 8.29, 24.72], [-5.84, 4.55, 25.47], [1.95, 4.44, 6.67], [0.0, 0.07, 7.75], [1.95, 3.03, 7.7], [0.0, 2.6, 7.57], [-5.85, 6.72, 8.99], [1.95, 3.96, 9.25], [0.0, 2.79, 10.52], [-5.85, 5.58, 10.47], [-3.9, 11.02, 10.48], [1.95, 4.14, 11.87], [-5.85, 6.9, 11.87], [0.0, 0.0, 13.25], [1.95, 2.76, 13.25], [0.0, 2.76, 13.25], [-5.85, 6.9, 14.63], [1.95, 4.14, 14.63], [0.0, 2.76, 16.0], [-5.85, 5.52, 16.0], [0.0, 0.0, 16.0], [1.95, 4.14, 17.38], [-5.85, 6.9, 17.38], [0.0, 0.0, 18.76], [1.95, 2.76, 18.76], [0.0, 2.76, 18.76], [-5.86, 6.96, 20.24], [1.97, 4.2, 20.1], [0.0, 2.72, 21.49], [-5.85, 5.52, 21.51], [-7.78, 5.54, 21.62], [1.94, 3.99, 22.77], [-5.86, 6.92, 23.16], [-7.74, 5.53, 24.18], [-5.81, 8.3, 24.53], [-0.09, 2.7, 24.71], [1.92, 4.58, 25.18], [-1.95, 4.44, 6.67], [0.0, 5.59, 7.75], [-1.95, 3.03, 7.7], [0.0, 8.12, 7.57], [1.95, 6.72, 8.99], [-1.95, 3.96, 9.25], [-3.9, 2.79, 10.52], [1.95, 5.58, 10.47], [0.0, 5.5, 10.48], [-1.95, 4.14, 11.87], [-1.95, 1.38, 11.87], [0.0, 5.52, 13.25], [-1.95, 2.76, 13.25], [-3.9, 2.76, 13.25], [-1.95, 1.38, 14.63], [-1.95, 4.14, 14.63], [-3.9, 2.76, 16.0], [1.95, 5.52, 16.0], [0.0, 5.52, 16.0], [-1.95, 4.14, 17.38], [-1.95, 1.38, 17.38], [0.0, 5.52, 18.76], [-1.95, 2.76, 18.76], [-3.9, 2.76, 18.76], [-1.94, 1.44, 20.24], [-1.98, 4.21, 20.11], [0.02, 8.24, 21.42], [1.93, 5.44, 21.57], [-0.02, 5.51, 21.55], [-1.98, 3.94, 22.8], [1.88, 6.8, 23.12], [-0.11, 5.35, 24.12], [-2.03, 2.72, 24.36], [-0.07, 7.77, 24.96], [-2.24, 4.45, 25.22], [-4.84, 3.76, 39.41], [-2.56, 4.22, 38.49], [-1.92, 7.9, 36.53], [-3.54, 2.84, 35.53], [-3.22, 8.82, 33.65], [-4.85, 3.76, 32.68], [-6.16, 4.68, 30.75], [-3.87, 5.17, 29.8], [-4.83, 3.74, 28.0], [-2.56, 4.22, 27.11], [-2.24, 1.92, 39.41], [0.04, 2.38, 38.49], [0.68, 6.06, 36.53], [-0.94, 1.0, 35.53], [-0.62, 6.98, 33.65], [-2.25, 1.92, 32.68], [-3.55, 2.85, 30.75], [-1.25, 3.3, 29.78], [-2.23, 1.93, 27.92], [0.0, 2.34, 26.88], [-7.44, 5.6, 39.41], [-5.17, 6.06, 38.49], [-4.52, 9.74, 36.53], [-6.14, 4.68, 35.53], [1.98, 5.14, 33.65], [-7.45, 5.6, 32.68], [-0.94, 0.99, 30.75], [-6.47, 6.98, 29.75], [-7.48, 5.61, 27.9], [-5.27, 5.96, 26.99], [-2.89, 6.52, 39.41], [-0.61, 6.98, 38.49], [-3.87, 5.14, 36.53], [-1.59, 5.6, 35.53], [-5.17, 6.06, 33.65], [-2.9, 6.52, 32.68], [-4.21, 7.45, 30.75], [-1.94, 7.88, 29.78], [-2.94, 6.56, 27.81], [-0.59, 7.08, 26.99], [-0.29, 4.68, 39.41], [1.99, 5.14, 38.49], [-1.27, 3.3, 36.53], [1.01, 3.76, 35.53], [-2.57, 4.22, 33.65], [-0.3, 4.68, 32.68], [-1.6, 5.6, 30.75], [0.67, 6.06, 29.78], [-0.27, 4.69, 27.85], [1.99, 5.17, 27.03], [-5.49, 8.36, 39.41], [-3.22, 8.82, 38.49], [-6.47, 6.98, 36.53], [-4.19, 7.44, 35.53], [0.03, 2.38, 33.65], [-5.5, 8.36, 32.68], [1.01, 3.76, 30.75], [-4.52, 9.73, 29.75], [-5.49, 8.34, 27.8], [-3.12, 8.86, 26.86]], "relaxed_positions_A": [[-5.85, 4.44, 6.67], [-3.9, 5.59, 7.75], [-1.95, 8.55, 7.7], [-3.9, 8.12, 7.57], [-1.95, 6.72, 8.99], [-1.95, 9.48, 9.25], [-3.9, 8.31, 10.52], [-1.95, 5.58, 10.47], [-3.9, 5.5, 10.48], [-5.85, 4.14, 11.87], [-1.95, 6.9, 11.87], [-3.9, 5.52, 13.25], [-1.95, 8.28, 13.25], [-3.9, 8.28, 13.25], [-1.95, 6.9, 14.63], [-5.85, 4.14, 14.63], [-3.9, 8.28, 16.0], [-1.95, 5.52, 16.0], [-3.9, 5.52, 16.0], [-5.85, 4.14, 17.38], [-1.95, 6.9, 17.38], [-3.9, 5.52, 18.76], [-1.95, 8.28, 18.76], [-3.9, 8.28, 18.76], [-1.94, 6.96, 20.24], [-5.85, 4.19, 20.16], [-3.91, 8.3, 21.46], [-1.95, 5.48, 21.49], [-3.89, 5.58, 21.55], [-5.7, 4.06, 22.92], [-1.93, 6.88, 23.12], [-3.92, 5.62, 24.09], [-1.87, 8.33, 24.35], [-3.83, 8.26, 24.71], [-5.93, 4.53, 25.5], [1.95, 4.44, 6.67], [0.0, 0.07, 7.75], [1.95, 3.03, 7.7], [0.0, 2.6, 7.57], [-5.85, 6.72, 8.99], [1.95, 3.96, 9.25], [0.0, 2.79, 10.52], [-5.85, 5.58, 10.47], [-3.9, 11.02, 10.48], [1.95, 4.14, 11.87], [-5.85, 6.9, 11.87], [0.0, 0.0, 13.25], [1.95, 2.76, 13.25], [0.0, 2.76, 13.25], [-5.85, 6.9, 14.63], [1.95, 4.14, 14.63], [0.0, 2.76, 16.0], [-5.85, 5.52, 16.0], [0.0, 0.0, 16.0], [1.95, 4.14, 17.38], [-5.85, 6.9, 17.38], [0.0, 0.0, 18.76], [1.95, 2.76, 18.76], [0.0, 2.76, 18.76], [-5.86, 6.96, 20.24], [1.97, 4.21, 20.11], [-0.0, 2.74, 21.48], [-5.84, 5.54, 21.51], [-7.78, 5.51, 21.62], [1.91, 3.98, 22.78], [-5.84, 6.9, 23.1], [-7.74, 5.54, 24.17], [-5.82, 8.33, 24.43], [-0.02, 2.72, 24.68], [1.96, 4.57, 25.2], [-1.95, 4.44, 6.67], [0.0, 5.59, 7.75], [-1.95, 3.03, 7.7], [0.0, 8.12, 7.57], [1.95, 6.72, 8.99], [-1.95, 3.96, 9.25], [-3.9, 2.79, 10.52], [1.95, 5.58, 10.47], [0.0, 5.5, 10.48], [-1.95, 4.14, 11.87], [-1.95, 1.38, 11.87], [0.0, 5.52, 13.25], [-1.95, 2.76, 13.25], [-3.9, 2.76, 13.25], [-1.95, 1.38, 14.63], [-1.95, 4.14, 14.63], [-3.9, 2.76, 16.0], [1.95, 5.52, 16.0], [0.0, 5.52, 16.0], [-1.95, 4.14, 17.38], [-1.95, 1.38, 17.38], [0.0, 5.52, 18.76], [-1.95, 2.76, 18.76], [-3.9, 2.76, 18.76], [-1.94, 1.44, 20.24], [-1.97, 4.21, 20.11], [0.02, 8.25, 21.43], [1.95, 5.47, 21.54], [-0.01, 5.53, 21.54], [-1.96, 3.97, 22.81], [1.91, 6.83, 23.14], [-0.05, 5.38, 24.08], [-1.96, 2.76, 24.41], [-0.05, 7.87, 25.0], [-2.12, 4.56, 25.22], [-4.89, 3.72, 39.49], [-2.61, 4.18, 38.56], [-1.96, 7.86, 36.61], [-3.59, 2.81, 35.6], [-3.26, 8.78, 33.72], [-4.89, 3.73, 32.76], [-6.2, 4.64, 30.82], [-3.91, 5.12, 29.86], [-4.88, 3.69, 28.04], [-2.62, 4.17, 27.07], [-2.28, 1.88, 39.49], [-0.01, 2.34, 38.56], [0.64, 6.02, 36.61], [-0.98, 0.97, 35.6], [-0.66, 6.94, 33.72], [-2.29, 1.89, 32.76], [-3.59, 2.8, 30.83], [-1.31, 3.27, 29.84], [-2.3, 1.89, 27.98], [-0.08, 2.29, 26.9], [-7.49, 5.56, 39.49], [-5.21, 6.02, 38.56], [-4.56, 9.7, 36.61], [-6.19, 4.65, 35.6], [1.94, 5.1, 33.72], [-7.49, 5.56, 32.76], [-0.98, 0.96, 30.81], [-6.51, 6.94, 29.8], [-7.53, 5.58, 27.95], [-5.26, 5.92, 27.05], [-2.94, 6.48, 39.49], [-0.66, 6.94, 38.56], [-3.91, 5.1, 36.61], [-1.64, 5.56, 35.6], [-5.21, 6.02, 33.72], [-2.94, 6.48, 32.76], [-4.25, 7.41, 30.81], [-1.97, 7.84, 29.84], [-2.97, 6.5, 27.89], [-0.65, 7.0, 27.01], [-0.33, 4.64, 39.49], [1.94, 5.1, 38.56], [-1.31, 3.27, 36.61], [0.97, 3.73, 35.6], [-2.61, 4.19, 33.72], [-0.34, 4.65, 32.76], [-1.64, 5.56, 30.82], [0.63, 6.02, 29.85], [-0.32, 4.63, 27.93], [1.95, 5.16, 27.04], [-5.54, 8.32, 39.49], [-3.26, 8.78, 38.56], [-6.51, 6.94, 36.61], [-4.24, 7.4, 35.6], [-0.01, 2.35, 33.72], [-5.54, 8.32, 32.76], [0.97, 3.72, 30.81], [-4.57, 9.7, 29.81], [-5.55, 8.31, 27.85], [-3.17, 8.82, 26.88]], "largest_force_eV_per_A": 0.055}, "notes_on_the_results": {"warnings": ["SrTiO₃'s bare levels, and so the dipole, are those of its partly filled plane, and may be far from a real surface's. So may the line-up, where the crystals hardly bond.", "The Fermi level has reached r²SCAN's own conduction band, whose carriers hold it back, so the barriers are less sure. The edges are read just behind the relaxed atoms.", "Alone, the slab of NbP has rearranged, moving an atom of Nb by 2.0 Å. Its bare levels are that slab's, and the work is measured against it.", "The new slab is one more start, and not a search of the face's reconstructions, and the second joined cell is one more placing. A lower joined cell would have a higher work, and could have another line-up and dipole. The comparison with measurements had each search's own bare slabs and joined cell, so it doesn't test a work that is found this way."]}, "run_times": ["structure search with the learned potential PET-MAD and D3 (165 atoms): 409 s on 16 vCPUs (AMD EPYC).", "r²SCAN+rVV10 potentials and edges of a bulk crystal in our DFT code (5 atoms): 4 s on 16 vCPUs (AMD EPYC).", "HSE06 band edges of a bulk crystal in our DFT code (5 atoms): 5 s on 16 vCPUs (Intel Xeon).", "r²SCAN+rVV10 relaxation of a slab in our DFT code, 3 runs (60 to 165 atoms): 61 to 1,378 s each on 16 vCPUs (AMD EPYC, Intel Xeon).", "r²SCAN+rVV10 single point of a slab in our DFT code (165 atoms): 339 s on 60 vCPUs (Intel Xeon).", "r²SCAN+rVV10 single point of a slab in our DFT code, 2 runs (60 to 105 atoms): 73 to 143 s each on 16 vCPUs (AMD EPYC).", "r²SCAN+rVV10 single point of a slab in our DFT code, 2 runs (165 atoms): 190 s each on 32 vCPUs (AMD EPYC).", "r²SCAN+rVV10 single point of a slab in our DFT code, 3 runs (60 to 105 atoms): 54 to 103 s each on 16 vCPUs (AMD EPYC).", "potentials and band edges of a bulk crystal in our DFT code, in r²SCAN+rVV10 (5 atoms): 9 s on 16 vCPUs (Intel Xeon).", "r²SCAN+rVV10 relaxation of a slab in our DFT code (60 atoms): 178 s on 16 vCPUs (AMD EPYC).", "search of a film's placings with the learned potential PET-MAD and D3 (165 atoms): 67 s on 16 vCPUs (Intel Xeon).", "r²SCAN+rVV10 relaxation of a slab in our DFT code (165 atoms): 733 s on 32 vCPUs (AMD EPYC).", "HSE06 band edges of SrTiO₃, at listed points and over the zone, in our DFT code (5 atoms): 12 s on 16 vCPUs (Intel Xeon)."]}